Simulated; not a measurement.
{"material": "amorphous Ge₃₄As₅Te₆₁", "family": "chalcogenide glasses", "design": {"Ge": 34, "As": 5, "Sb": 0, "Si": 0, "Ga": 0, "chalcogens": {"Te": 100}}, "nominal_atomic_percent": {"Ge": 34, "As": 5, "Te": 61.0}, "method": "One small cell of this glass, which a learned potential quenched from the melt. r²SCAN-D3 in the DFT code relaxed the atoms without spin, in a cell whose volume the potential had set, and HSE06 was run on the result. A gap lies between a cell's highest filled and lowest empty levels at Γ. The gap without tail states leaves about four orbitals per hundred atoms out of each band. The formation energy is from the elements' crystals, with no correction. The quench is many orders of magnitude faster than any real melt's, and the glass has no hydrogen or pores, so a deposited film may be denser or lighter. This composition may crystallise or unmix when it is really melted. In tests r²SCAN-D3 lowered the potential's resting cells by 20 to 75 meV/atom, so the potential's structures are approximate.", "check_against_measurements": "None of these values has been checked against measurements.", "atoms_in_the_cell": {"As": 4, "Ge": 27, "Te": 49}, "shows_crystalline_order": false, "formation_energy_ev_per_atom": 0.063, "r2scan_gap_ev": 0.542, "r2scan_gap_without_tail_states_ev": 0.921, "hse06_gap_ev": 0.807, "hse06_gap_without_tail_states_ev": 1.222, "relaxation": {"converged": true, "steps": 14, "energy_change_ev": -2.028, "largest_force_left_ev_per_angstrom": 0.042}, "structure_from_the_learned_potential": {"cubic_cell_side_angstrom": 13.882, "positions_angstrom": {"As": [[7.071, 11.997, 9.2], [12.939, 12.77, 8.007], [4.685, 1.369, 9.141], [10.935, 12.386, 4.679]], "Ge": [[13.784, 5.195, 9.866], [2.269, 10.056, 0.655], [9.304, 2.677, 13.775], [4.167, 13.719, 12.843], [7.697, 7.478, 12.788], [9.219, 8.886, 9.699], [3.6, 8.463, 5.164], [1.696, 1.525, 2.196], [10.767, 13.638, 2.39], [12.768, 1.799, 10.467], [7.332, 6.105, 4.753], [8.146, 3.459, 10.24], [0.365, 13.176, 13.285], [5.888, 1.648, 12.858], [8.096, 2.983, 2.16], [5.475, 10.45, 12.59], [9.645, 6.833, 8.338], [9.115, 11.087, 12.779], [10.841, 5.564, 2.772], [7.244, 0.196, 4.856], [3.63, 2.958, 4.665], [11.611, 5.25, 8.6], [11.505, 6.914, 4.756], [3.504, 5.286, 3.565], [5.535, 11.253, 7.337], [4.073, 12.322, 4.543], [9.72, 3.205, 5.784]], "Te": [[12.69, 9.114, 3.961], [5.6, 3.232, 1.066], [2.207, 4.895, 1.283], [4.242, 12.247, 10.714], [11.037, 2.995, 3.386], [0.355, 13.043, 2.035], [13.465, 3.795, 12.015], [4.581, 8.825, 7.567], [2.279, 10.438, 4.05], [6.567, 11.22, 4.876], [10.247, 9.48, 2.599], [1.922, 6.498, 5.285], [0.558, 7.118, 1.397], [7.486, 9.673, 0.596], [11.147, 11.412, 0.764], [8.078, 0.057, 2.241], [10.502, 8.911, 11.943], [9.383, 4.828, 12.261], [4.356, 11.95, 0.895], [1.087, 2.431, 4.673], [9.361, 7.923, 5.904], [9.704, 0.349, 6.081], [4.584, 3.293, 7.129], [5.235, 3.326, 10.931], [4.292, 0.771, 3.141], [0.982, 10.861, 12.312], [3.658, 8.426, 12.719], [0.68, 0.981, 8.723], [6.72, 8.635, 10.487], [12.007, 6.14, 0.516], [8.277, 0.748, 12.312], [3.503, 12.926, 7.048], [13.301, 13.15, 5.417], [9.46, 11.143, 8.377], [12.871, 8.754, 8.672], [12.668, 5.079, 6.23], [0.797, 10.819, 8.175], [0.612, 7.576, 10.573], [5.259, 7.418, 3.359], [7.096, 3.184, 4.862], [1.839, 3.826, 8.737], [8.337, 5.927, 2.192], [7.533, 5.349, 8.389], [11.956, 13.665, 11.998], [11.725, 1.833, 0.565], [7.118, 0.651, 8.402], [10.747, 2.736, 8.982], [2.016, 1.292, 12.766], [5.308, 6.274, 13.434]]}}, "structure_relaxed_by_dft": {"cubic_cell_side_angstrom": 13.882, "positions_angstrom": {"As": [[7.162, 11.802, 9.235], [13.242, 12.988, 7.994], [4.746, 1.265, 8.948], [11.101, 12.637, 4.459]], "Ge": [[13.659, 5.277, 10.072], [2.299, 9.883, 0.661], [9.375, 2.718, 13.719], [4.131, 13.601, 12.812], [7.698, 7.628, 12.961], [9.354, 8.934, 9.792], [3.773, 8.404, 5.005], [1.671, 1.753, 2.126], [10.736, 13.701, 2.185], [12.991, 1.872, 10.334], [7.091, 6.223, 4.631], [8.072, 3.396, 10.377], [0.395, 13.186, 13.142], [5.863, 1.511, 12.799], [8.124, 2.702, 2.065], [5.404, 10.384, 12.431], [9.616, 6.729, 8.514], [9.04, 11.198, 12.704], [10.781, 5.525, 2.891], [7.162, 0.239, 4.982], [3.755, 2.828, 4.714], [11.615, 5.133, 8.623], [11.515, 6.845, 4.879], [3.551, 5.176, 3.471], [5.629, 11.149, 7.325], [4.012, 12.335, 4.564], [9.562, 3.084, 5.919]], "Te": [[12.671, 9.011, 4.142], [5.628, 3.097, 0.971], [2.06, 4.767, 1.339], [4.222, 12.143, 10.68], [10.929, 2.975, 3.592], [0.159, 13.225, 1.956], [13.323, 3.704, 12.168], [4.824, 8.662, 7.402], [2.318, 10.392, 4.102], [6.559, 11.339, 4.84], [9.79, 9.349, 2.22], [2.134, 6.409, 5.371], [0.339, 6.849, 2.515], [7.411, 9.946, 0.698], [11.036, 11.429, 0.764], [8.014, 0.019, 2.314], [10.623, 9.12, 12.016], [9.202, 4.909, 12.374], [4.222, 11.932, 0.923], [1.188, 2.546, 4.771], [9.304, 7.632, 6.031], [9.646, 0.205, 6.086], [4.937, 3.24, 7.133], [5.103, 3.161, 10.881], [4.254, 0.697, 3.031], [0.986, 10.794, 12.377], [3.532, 8.397, 12.458], [0.942, 1.579, 8.463], [6.793, 8.708, 10.528], [12.127, 6.196, 0.77], [8.317, 0.695, 12.423], [3.622, 12.884, 7.121], [13.443, 13.413, 5.295], [9.536, 11.08, 8.282], [12.947, 8.767, 8.513], [12.719, 5.03, 6.279], [0.847, 10.855, 8.087], [13.737, 7.682, 10.976], [4.999, 7.501, 2.841], [7.179, 3.353, 4.525], [1.88, 4.406, 8.911], [8.353, 6.254, 2.246], [7.384, 5.461, 8.746], [12.458, 13.333, 11.173], [11.675, 1.786, 0.514], [7.282, 0.501, 8.558], [10.813, 2.616, 8.988], [2.095, 1.277, 12.627], [5.259, 6.43, 13.437]]}}, "run_times": ["a learned potential's quench at 0.5 K/ps in LAMMPS, 4 melts to a run, 4 runs (400 atoms): 5,965 to 6,029 s each on 4 vCPUs (AMD EPYC).", "a learned potential's quench of 6 small cells in LAMMPS (80 atoms): 280 s on 4 vCPUs (AMD EPYC).", "r²SCAN-D3 relaxation, 6 runs (79 to 80 atoms): 212 to 357 s each on 16 vCPUs (AMD EPYC, Intel Xeon).", "r²SCAN-D3 single point, 6 runs (79 to 80 atoms): 10 to 18 s each on 16 vCPUs (AMD EPYC).", "HSE06 single point, 6 runs (79 to 80 atoms): 38 to 54 s each on 16 vCPUs (AMD EPYC, Intel Xeon)."]}